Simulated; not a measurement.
{"formula": "Gd2Pd6Si", "space_group": "R-3m", "property": "Bader charges", "method": {"name": "r²SCAN, with Bader's analysis of the density", "program": "our DFT code", "known_error": "In our tests on over 100 crystals, our DFT code's and VASP's mean charges of an element differed by 0.01 e in the median, and by about 0.3 e at most, in perchlorates, where our DFT code's match a calculation with all the electrons."}, "notes": ["A Bader charge is not an oxidation state: in a salt it's usually smaller, and in an alloy it also counts how the atoms share the space.", "Our own script averages the atoms' charges, and gives any maximum of the density on a bond between two like atoms of a non-metal or metalloid to those atoms.", "Electrons between the atoms, as in an electride, count as an atom's unless the density has a maximum there.", "The remaining notes are on the crystal's structure and ground state.", "r²SCAN can choose the wrong magnetic order in a metal."], "caution": "The crystal's structure or ground state is in some doubt; see the notes after the results.", "values": {"mean_charges_e": {"Gd": 1.67, "Pd": -0.7, "Si": 0.88}, "mean_basin_volumes_Å3": {"Gd": 16.5, "Pd": 19.2, "Si": 10.9}}, "structure": {"cell": {"a": 5.709, "c": 16.902}, "sites": [["Gd", "6c", 0, 0, 0.2702], ["Pd", "18h", 0.164, 0.836, 0.5664], ["Si", "3a", 0, 0, 0]], "relaxed_in": "r²SCAN", "starting_structure": "a guess, made by putting other elements into another crystal's structure, and relaxing or resizing it with learned potentials"}, "ground_state": {"method": "r²SCAN", "program": "our DFT code", "energy_above_hull_meV_per_atom": 0, "magnetic_order": "ferromagnetic", "kind_of_order_is_decided_in_this_method": false}, "notes_on_the_results": {"notes": ["The remaining notes are on the crystal's structure and ground state.", "The magnetic order is undecided, since the lowest states are too close to rank with confidence."]}, "run_times": {"this_property": ["Our DFT code, r²SCAN single point with Bader charges (9 atoms, 675 k-points, spin-polarised): 27 s on 16 vCPUs (AMD EPYC)."]}}